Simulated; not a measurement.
{"property": "the binding of an adsorbed atom to a step, and its effect on the step's energy", "crystal": "bcc W", "terrace": "(110)", "step": "the step along [1-11]", "guest": "F", "series": ["Adsorbed atoms at the step along [1-11] on W(110), by the guest", "F adsorbed at steps, by the surface and its step"], "method": "Plane-wave PAW DFT in VASP 6.6.1, in r²SCAN+rVV10, PBEsol and RPBE, with the datasets F and W_sv (made for PBE), a cutoff of 400 eV and 0.3 eV of first-order Methfessel–Paxton smearing, from which the energies are extrapolated to none. In rVV10, b is 11.95. PBEsol relaxed the atoms, keeping their symmetry, until no force passed 0.020 eV/Å, with rough real-space projectors and 8 k-points in the whole zone. Each method's energy is a single point on that structure, stretched to the method's own bulk lattice, on 18 k-points in PBEsol and as dense a mesh in the others. The runs have no spin. There is no spin–orbit, zero-point or thermal term. No reconstruction was tried, though some real faces and edges have one. The slab is a (5 4 -1) vicinal face of 69 atoms, about 5 layers thick with its lowest 33 atoms held, whose terraces are 11.6 Å wide. It has one guest in each 8.2 Å along the steps. All sites share that cell and k-mesh, and the single points have a dipole correction.", "definitions": "The guest was relaxed from 4 hollow, bridge and top sites in the terrace's middle, and from 8 at the step: the hollows beside its edge or its foot, which is the lower terrace's first bare row, and the edge's bridges and tops. Of those starts, 4 were stopped after at most 15 steps, while still moving and over 0.5 eV above the lowest at the same place. Starts that ended alike are listed once, and one that slid to a repeat of a terrace's site nearer to a step is left out, though it can lie lower. Up to three sites at each place, within 0.15 eV of its lowest, then had each method's single point. No vibrations were calculated, so some sites may be saddles. Sites under the surface, at kinks or in place of a host's atom weren't tried, and may lie lower. The binding is the lowest energy in the terrace's middle less the lowest at the step, so a positive one means that the guest gathers at steps. The ratio of occupancies is the Boltzmann factor of that alone, for dilute guests in equilibrium. The change in the step's energy is for moving one guest from the terraces to each 8.2 Å of step. Distances are PBEsol's, with the edge and the terrace's plane taken at the unrelaxed sites, and neighbours' coordinates are along the step, across it towards the lower terrace, and up from the terrace. A change in the work function is from the clean slab's, is converged only to about 0.04 eV, and is left out where a run's density hadn't settled enough for that.", "known_errors": "This method missed our check against 30 observations of whether a guest gathers at steps, which asked it to beat always guessing steps. The sign of r²SCAN+rVV10's binding was right in 27 of the 29 that it was run on, and PBEsol's and RPBE's in 28 of 30, exactly as many as by that guess. Every wrong sign was that of a binding within about 0.06 eV of zero, and r²SCAN+rVV10's for Fe in Pt compared unlike magnetic states. The test is weak: only two of the observed guests stay on terraces, several were seen as rows and not as single atoms, and it doesn't test the binding's size. Those counts are for our usual k-mesh. On a denser one, r²SCAN+rVV10's binding of S on Cu(100) goes from just under zero to 0.02 eV, which makes that sign wrong too. The cell's size is the largest numerical error that we found. In PBEsol tests of guests on Cu, Mo and Ru, terraces about 1.5 times as wide moved the binding by 0.01 to 0.12 eV, which is 5 to 40% of those over 0.1 eV. From five to seven layers, that of Cu in Mo ranged from 0.30 to 0.35 eV. From five to eight, that of In in Cu fell from 0.13 to 0.09 eV, though on a denser k-mesh only from 0.11 to 0.10. Denser meshes moved four guests' bindings by at most 0.02 eV (17%), but that of S on a thinner slab of Cu(100) from 0.03 to 0.06 eV. For 40 guests on Cu and Ag that we chose for their sensitivity to the mesh, one 1.4 times as dense each way as our usual one moved the bindings by a median of 0.03 eV and by at most 0.05 eV, and those over 0.1 eV by 4 to 30%. On Al, a mesh 1.7 times as dense each way as our usual one moved them by up to 0.05 eV, which took that of Ag from 0.25 to 0.20 eV (20%). Relaxing in each method moved those of In and O on Cu, which have no spin, by under 0.01 eV (5%). In r²SCAN+rVV10 it lowered that of Mo in Cu, whose moment differs between methods, by 0.03 eV (19%). Randomly moved starts found no lower site in four cases.", "binding_to_the_step_eV": {"r²SCAN+rVV10": 0.99, "PBEsol": 0.88, "RPBE": 0.78}, "agreement": "The methods agree on its sign, and their range is 24% of their mean.", "lowest_at_the_step": {"r²SCAN+rVV10": "site 4", "PBEsol": "site 4", "RPBE": "site 4"}, "check_of_the_k_mesh": "On the relaxations' mesh, which is about 1.5 times as coarse each way, PBEsol's binding changes by +8 meV (1%), and its energies relative to the terrace by up to 14 meV. The values' own mesh usually errs by much less.", "log10_of_the_ratio_of_the_best_step_site's_occupancy_to_the_best_terrace_site's": {"25 °C": {"r²SCAN+rVV10": 16.7, "PBEsol": 14.9, "RPBE": 13.2}, "200 °C": {"r²SCAN+rVV10": 10.5, "PBEsol": 9.4, "RPBE": 8.3}, "400 °C": {"r²SCAN+rVV10": 7.4, "PBEsol": 6.6, "RPBE": 5.9}}, "change_in_the_step's_energy_at_this_coverage_meV_per_ang": {"r²SCAN+rVV10": -120, "PBEsol": -107, "RPBE": -94}, "clean_step_energy_from_thicker_slabs_meV_per_ang": {"r²SCAN+rVV10": 220, "PBEsol": 209, "RPBE": 180}, "sites": [{"site": 1, "place": "on the terrace", "nearest_atoms": "2 W of the terrace at 2.12 to 2.15 Å", "above_the_terrace's_plane_ang": 1.62, "energy_relative_to_the_lowest_on_the_terrace_eV": {"r²SCAN+rVV10": 0.01, "PBEsol": 0.01, "RPBE": 0.13}}, {"site": 2, "place": "on the terrace", "nearest_atoms": "1 W of the terrace at 1.89 Å", "above_the_terrace's_plane_ang": 2.09, "energy_relative_to_the_lowest_on_the_terrace_eV": {"r²SCAN+rVV10": 0.0, "PBEsol": 0.0, "RPBE": 0.0}, "neighbours_from_the_guest_ang": ["W -0.02 0.04 -1.89"]}, {"site": 3, "place": "on the terrace", "nearest_atoms": "3 W of the terrace at 2.12 to 2.35 Å", "above_the_terrace's_plane_ang": 1.44, "energy_relative_to_the_lowest_on_the_terrace_eV": {"r²SCAN+rVV10": 0.02, "PBEsol": 0.07, "RPBE": 0.23}, "change_in_the_work_function_eV": {"PBEsol": -0.02}}, {"site": 4, "place": "at the step", "nearest_atoms": "2 W of the edge at 2.10 Å", "beyond_the_edge_ang": 0.64, "above_the_edge_ang": 1.29, "energy_relative_to_the_lowest_on_the_terrace_eV": {"r²SCAN+rVV10": -0.99, "PBEsol": -0.88, "RPBE": -0.78}, "neighbours_from_the_guest_ang": ["W -1.37 -0.75 -1.40", "W 1.41 -0.72 -1.38"]}, {"site": 5, "place": "at the step", "nearest_atoms": "1 W of the edge at 1.89 Å", "beyond_the_edge_ang": 0.82, "above_the_edge_ang": 1.68, "energy_above_this_place's_lowest_in_the_relaxations_eV": {"PBEsol": 0.34}}], "clean_slab_in_PBEsol": {"work_function_eV": 4.7, "atom_of_the_terrace": {"neighbours_within_3.3_ang": 10, "filled_d_states'_centre_relative_to_the_Fermi_level_eV": -2.42}, "atom_of_the_foot": {"neighbours_within_3.3_ang": 12, "filled_d_states'_centre_relative_to_the_Fermi_level_eV": -2.63}, "atom_of_the_edge": {"neighbours_within_3.3_ang": 8, "filled_d_states'_centre_relative_to_the_Fermi_level_eV": -2.23}}, "bulk_lattices_ang": {"r²SCAN+rVV10": {"a": 3.168}, "PBEsol": {"a": 3.156}, "RPBE": {"a": 3.198}}, "run_times": ["r²SCAN+rVV10 fit of a bulk lattice, in VASP (1 atoms): 93 s on 16 vCPUs (AMD EPYC).", "PBEsol fit of a bulk lattice, in VASP (1 atoms): 35 s on 16 vCPUs (AMD EPYC).", "RPBE fit of a bulk lattice, in VASP (1 atoms): 32 s on 16 vCPUs (AMD EPYC).", "PBEsol relaxation of a slab, in VASP (23 atoms): 814 s on 16 vCPUs (AMD EPYC).", "PBEsol relaxation of a slab, in VASP, 8 runs (70 atoms): 675 to 3,143 s each on 32 vCPUs (AMD EPYC, Intel Xeon).", "PBEsol relaxation of a slab, in VASP, which ended unfinished, 8 runs (70 atoms): 1,766 to 3,097 s each on 32 vCPUs (AMD EPYC, Intel Xeon).", "PBEsol single point of a slab, in VASP, 6 runs (69 to 70 atoms): 929 to 1,494 s each on 32 vCPUs (AMD EPYC, Intel Xeon).", "r²SCAN+rVV10 single point of a slab, in VASP, 4 runs (70 atoms): 1,301 to 1,822 s each on 32 vCPUs (AMD EPYC, Intel Xeon).", "RPBE single point of a slab, in VASP, 4 runs (70 atoms): 1,203 to 1,366 s each on 32 vCPUs (AMD EPYC, Intel Xeon)."]}